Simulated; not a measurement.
{"material": "amorphous Si₃₆Mg₃₄Y₂₂Ti₈ oxynitride with 31% N", "family": "silicate, aluminate and oxynitride glasses", "design": {"Al": 0, "Mg": 34, "Sr": 0, "La": 0, "Y": 22, "Sc": 0, "Ta": 0, "Ti": 8, "nitrogen": 31}, "nominal_atomic_percent": {"Si": 15.37, "Mg": 14.52, "Y": 9.39, "Ti": 3.42, "O": 39.54, "N": 17.76}, "method": "One small cell of this glass, which a learned potential quenched from the melt. r²SCAN in the DFT code relaxed the atoms without spin, in a cell whose volume the potential had set, and HSE06 was run on the result. A gap lies between a cell's highest filled and lowest empty levels at Γ, so tail and defect states count. The formation energy is from the elements' crystals and O₂ and N₂ molecules, with no correction. The quench is many orders of magnitude faster than any real melt's, and the glass has no hydrogen or pores, so a deposited film may be denser or lighter. This composition may crystallise, unmix or lose nitrogen when it is really melted.", "check_against_measurements": "None of these values has been checked against measurements.", "atoms_in_the_cell": {"Mg": 11, "N": 14, "O": 32, "Si": 12, "Ti": 3, "Y": 8}, "shows_crystalline_order": false, "formation_energy_ev_per_atom": -2.556, "r2scan_gap_ev": 2.772, "hse06_gap_ev": 3.915, "relaxation": {"converged": true, "steps": 14, "energy_change_ev": -0.259, "largest_force_left_ev_per_angstrom": 0.027}, "structure_from_the_learned_potential": {"cubic_cell_side_angstrom": 10.0, "positions_angstrom": {"Mg": [[2.125, 0.623, 7.593], [8.914, 5.077, 9.059], [9.672, 6.64, 3.612], [1.646, 8.819, 2.158], [0.388, 8.676, 8.88], [4.351, 5.981, 1.848], [5.418, 4.476, 6.42], [4.941, 8.635, 6.109], [7.395, 2.387, 5.392], [6.324, 1.873, 0.906], [8.24, 3.76, 2.035]], "N": [[6.782, 6.001, 6.123], [1.293, 3.625, 4.722], [0.21, 5.965, 5.591], [8.88, 6.989, 8.02], [5.525, 3.603, 8.263], [2.684, 6.867, 8.602], [6.927, 5.907, 9.123], [8.943, 3.381, 6.293], [3.266, 0.245, 2.172], [1.582, 5.096, 0.097], [6.095, 3.809, 4.526], [0.262, 0.43, 2.544], [1.085, 8.369, 6.926], [3.807, 2.035, 4.373]], "O": [[8.666, 4.586, 3.907], [7.674, 9.331, 2.387], [5.728, 8.057, 1.25], [1.782, 1.045, 5.62], [8.362, 1.006, 4.374], [9.074, 5.325, 1.068], [9.72, 1.027, 7.577], [5.425, 1.893, 2.629], [1.718, 0.11, 9.521], [3.617, 9.205, 7.597], [8.736, 8.428, 5.852], [3.482, 7.296, 5.936], [0.442, 3.178, 1.66], [1.15, 7.971, 3.855], [8.118, 1.778, 1.708], [1.424, 3.003, 7.594], [4.481, 5.086, 0.14], [6.325, 8.191, 7.537], [5.222, 9.482, 4.124], [8.641, 9.504, 9.589], [0.598, 7.654, 0.529], [5.435, 1.002, 9.374], [9.219, 3.118, 9.01], [1.111, 5.584, 2.721], [5.326, 6.574, 3.578], [3.715, 1.921, 7.485], [3.003, 7.393, 1.243], [3.454, 4.476, 6.225], [6.663, 3.79, 0.819], [3.849, 4.338, 2.966], [6.379, 1.357, 6.902], [7.742, 6.942, 3.072]], "Si": [[9.801, 2.683, 7.529], [5.268, 1.946, 8.001], [9.756, 7.287, 6.571], [1.956, 6.747, 0.121], [8.588, 0.623, 2.8], [2.681, 7.854, 7.259], [4.363, 0.71, 3.346], [0.626, 4.793, 1.409], [4.823, 3.199, 3.602], [5.946, 4.603, 9.593], [7.154, 6.734, 7.633], [9.781, 4.338, 5.188]], "Ti": [[6.222, 8.164, 2.96], [6.87, 5.593, 4.36], [2.576, 2.76, 5.829]], "Y": [[3.041, 4.484, 8.512], [1.768, 2.066, 3.037], [0.331, 9.658, 4.941], [9.917, 1.317, 0.23], [3.91, 9.304, 0.058], [7.816, 9.776, 7.568], [2.41, 5.839, 4.559], [8.075, 7.563, 0.644]]}}, "structure_relaxed_by_dft": {"cubic_cell_side_angstrom": 10.0, "positions_angstrom": {"Mg": [[2.16, 0.734, 7.607], [8.896, 4.971, 8.945], [9.681, 6.639, 3.58], [1.662, 8.809, 2.254], [0.513, 8.645, 8.908], [4.352, 5.942, 1.853], [5.381, 4.521, 6.407], [4.938, 8.617, 6.071], [7.367, 2.405, 5.432], [6.311, 1.894, 0.942], [8.235, 3.797, 2.015]], "N": [[6.812, 5.987, 6.111], [1.246, 3.594, 4.703], [0.214, 5.953, 5.565], [8.9, 6.928, 7.995], [5.56, 3.62, 8.265], [2.773, 7.38, 8.867], [6.933, 5.904, 9.13], [8.89, 3.455, 6.339], [3.256, 0.251, 2.187], [1.601, 5.168, 9.989], [6.058, 3.825, 4.539], [0.239, 0.432, 2.586], [1.085, 8.348, 6.932], [3.784, 2.033, 4.386]], "O": [[8.66, 4.59, 3.883], [7.638, 9.378, 2.415], [5.748, 8.017, 1.207], [1.838, 1.029, 5.66], [8.325, 1.028, 4.413], [9.098, 5.267, 0.966], [9.667, 0.986, 7.409], [5.429, 1.87, 2.667], [1.709, 0.205, 9.491], [3.633, 9.336, 7.462], [8.745, 8.399, 5.829], [3.484, 7.235, 6.048], [0.551, 3.161, 1.526], [1.15, 7.949, 3.915], [8.112, 1.814, 1.749], [1.379, 2.952, 7.557], [4.461, 5.102, 0.108], [6.332, 8.147, 7.517], [5.218, 9.456, 4.111], [8.691, 9.449, 9.536], [0.594, 7.681, 0.63], [5.43, 1.018, 9.413], [9.192, 3.001, 8.995], [1.086, 5.538, 2.675], [5.345, 6.588, 3.572], [3.694, 2.031, 7.619], [2.981, 7.342, 1.443], [3.407, 4.473, 6.272], [6.61, 3.831, 0.868], [3.838, 4.294, 2.915], [6.34, 1.326, 6.92], [7.759, 6.915, 2.987]], "Si": [[9.754, 2.623, 7.492], [5.279, 1.953, 8.04], [9.778, 7.276, 6.558], [1.99, 6.798, 0.225], [8.569, 0.655, 2.849], [2.704, 7.96, 7.293], [4.358, 0.697, 3.364], [0.664, 4.787, 1.315], [4.807, 3.19, 3.612], [5.935, 4.624, 9.599], [7.18, 6.712, 7.634], [9.739, 4.343, 5.184]], "Ti": [[6.235, 8.161, 2.896], [6.862, 5.585, 4.356], [2.515, 2.772, 5.781]], "Y": [[3.089, 4.251, 8.515], [1.799, 2.059, 2.956], [0.342, 9.682, 5.005], [9.892, 1.259, 0.255], [3.857, 9.235, 9.995], [7.833, 9.732, 7.513], [2.373, 5.868, 4.576], [8.167, 7.478, 0.586]]}}, "run_times": ["a learned potential's quench at 7 K/ps in LAMMPS, 4 melts to a run, 4 runs (398 to 401 atoms): 2,992 to 3,044 s each on 4 vCPUs (Intel Xeon).", "a learned potential's quench of 6 small cells in LAMMPS (80 atoms): 176 s on 4 vCPUs (Intel Xeon).", "r²SCAN relaxation, 6 runs (79 to 82 atoms): 38 to 377 s each on 16 vCPUs (AMD EPYC, Intel Xeon).", "r²SCAN single point, 6 runs (79 to 82 atoms): 7 to 18 s each on 16 vCPUs (AMD EPYC, Intel Xeon).", "HSE06 single point, 6 runs (79 to 82 atoms): 15 to 32 s each on 16 vCPUs (AMD EPYC, Intel Xeon)."]}